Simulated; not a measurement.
{"series": "On β-ZrF₄(100) with one added ZrF₄ unit, one Zr atom takes one CO after another", "what_changes": "their number", "about": "These values are gathered from the members' own records, and the series may have further members that aren't given here. A pair of members is compared in the methods that have both. The methods disagree on it if two put it in opposite orders, each by more than any stated margin, and it's otherwise too close to tell if one is within that margin. Signs are counted likewise. A percentage is null where the mean size is within the margin. Agreement between methods doesn't show that they're right.", "quantities": [{"quantity": "the energy to take up the last ligand, in eV", "methods_and_checks": ["A model of a step in thermal atomic layer etching. Materials and reagents are varied systematically, so this pair needn't be a known or workable etch. Each value is the energy of its equation's right side less the left, so a large positive one is a very unfavourable step. What isn't in square brackets is a gas. Each gas is the one written molecule, though some would condense or form dimers, as those of Al and Ga do strongly. Plane-wave PAW DFT, with no zero-point terms. Learned potentials proposed the structures, r²SCAN+rVV10 converged them, and any other method is a single point on those. RPBE has no dispersion term, so can put a state that dispersion binds, as it does a large adsorbed molecule, far too high. This sort of step hasn't been checked against measurements on surfaces. With two or more ligands on the atom, one search alone can miss a far lower form. "], "members": [{"member": "1", "note": "[surface] + CO → [Zr with 1 CO]. It starts from a rebuilt surface, 0.06 eV below the prepared one in r²SCAN+rVV10, in which the Zr atom has 6 F as neighbours. HSE06-D3(BJ), rev-vdW-DF2 and above all RPBE put the prepared surface below the rebuilt one, which shifts their values wherever only one side is rebuilt.", "r²SCAN+rVV10": -0.45, "ωB97M-V": -0.36}, {"member": "2", "note": "[Zr with 1 CO] + CO → [Zr with 2 CO]. It starts from a rebuilt surface, 0.06 eV below the prepared one in r²SCAN+rVV10, in which the Zr atom has 6 F as neighbours. HSE06-D3(BJ), rev-vdW-DF2 and above all RPBE put the prepared surface below the rebuilt one, which shifts their values wherever only one side is rebuilt. With 2 CO, 1 of the surface's own F has gone to a new site, and that state's energy includes this, on which the methods can differ much.", "r²SCAN+rVV10": -0.44, "HSE06-D3(BJ)": -0.3, "rev-vdW-DF2": -0.26, "RPBE": 0.41, "ωB97M-V": -0.37}]}, {"quantity": "the energy for the atom to leave with its ligands, in eV", "methods_and_checks": ["A model of a step in thermal atomic layer etching. Materials and reagents are varied systematically, so this pair needn't be a known or workable etch. Each value is the energy of its equation's right side less the left, so a large positive one is a very unfavourable step. What isn't in square brackets is a gas. Each gas is the one written molecule, though some would condense or form dimers, as those of Al and Ga do strongly. Plane-wave PAW DFT, with no zero-point terms. Learned potentials proposed the structures, r²SCAN+rVV10 converged them, and any other method is a single point on those. RPBE has no dispersion term, so can put a state that dispersion binds, as it does a large adsorbed molecule, far too high. This sort of step hasn't been checked against measurements on surfaces. With two or more ligands on the atom, one search alone can miss a far lower form. "], "members": [{"member": "1", "note": "[Zr with 1 CO] → [vacancy] + ZrF₄(CO). It starts from a rebuilt surface, 0.06 eV below the prepared one in r²SCAN+rVV10, in which the Zr atom has 6 F as neighbours. HSE06-D3(BJ), rev-vdW-DF2 and above all RPBE put the prepared surface below the rebuilt one, which shifts their values wherever only one side is rebuilt.", "r²SCAN+rVV10": 2.21, "HSE06-D3(BJ)": 1.82, "rev-vdW-DF2": 1.49, "RPBE": -0.18, "ωB97M-V": 2.18}, {"member": "2", "note": "[Zr with 2 CO] → [vacancy] + ZrF₄(CO)₂. It starts from a rebuilt surface, 0.06 eV below the prepared one in r²SCAN+rVV10, in which the Zr atom has 6 F as neighbours. HSE06-D3(BJ), rev-vdW-DF2 and above all RPBE put the prepared surface below the rebuilt one, which shifts their values wherever only one side is rebuilt. With 2 CO, 1 of the surface's own F has gone to a new site, and that state's energy includes this, on which the methods can differ much.", "r²SCAN+rVV10": 2.37, "HSE06-D3(BJ)": 1.89, "rev-vdW-DF2": 1.54, "RPBE": -0.62, "ωB97M-V": 2.3}], "agreement": {"margin": 0.03, "all methods but RPBE": {"on_each_member's_sign": {"agree": 2, "disagree": 0}, "on_each_pair's_order": {"agree": 1, "disagree": 0}}, "all methods": {"on_each_member's_sign": {"agree": 0, "disagree": 2}, "on_each_pair's_order": {"agree": 0, "disagree": 1}}, "HSE06-D3(BJ) against r²SCAN+rVV10": {"on_each_member's_sign": {"agree": 2, "disagree": 0}, "on_each_pair's_order": {"agree": 1, "disagree": 0}, "mean_difference": -0.435, "mean_absolute_difference_as_percent_of_the_mean_size": 19.0, "mean_absolute_difference_in_changes_between_members_as_percent_of_their_mean_size": 56.3}, "rev-vdW-DF2 against r²SCAN+rVV10": {"on_each_member's_sign": {"agree": 2, "disagree": 0}, "on_each_pair's_order": {"agree": 1, "disagree": 0}, "mean_difference": -0.775, "mean_absolute_difference_as_percent_of_the_mean_size": 33.8, "mean_absolute_difference_in_changes_between_members_as_percent_of_their_mean_size": 68.8}, "ωB97M-V against r²SCAN+rVV10": {"on_each_member's_sign": {"agree": 2, "disagree": 0}, "on_each_pair's_order": {"agree": 1, "disagree": 0}, "mean_difference": -0.05, "mean_absolute_difference_as_percent_of_the_mean_size": 2.2, "mean_absolute_difference_in_changes_between_members_as_percent_of_their_mean_size": 25.0}, "RPBE against r²SCAN+rVV10": {"on_each_member's_sign": {"agree": 0, "disagree": 2}, "on_each_pair's_order": {"agree": 0, "disagree": 1}, "mean_difference": -2.69, "mean_absolute_difference_as_percent_of_the_mean_size": 117.5, "mean_absolute_difference_in_changes_between_members_as_percent_of_their_mean_size": 375.0}}}, {"quantity": "the energy of the whole removal from this site, in eV", "methods_and_checks": ["A model of a step in thermal atomic layer etching. Materials and reagents are varied systematically, so this pair needn't be a known or workable etch. Each value is the energy of its equation's right side less the left, so a large positive one is a very unfavourable step. What isn't in square brackets is a gas. Each gas is the one written molecule, though some would condense or form dimers, as those of Al and Ga do strongly. Plane-wave PAW DFT, with no zero-point terms. Learned potentials proposed the structures, r²SCAN+rVV10 converged them, and any other method is a single point on those. RPBE has no dispersion term, so can put a state that dispersion binds, as it does a large adsorbed molecule, far too high. This sort of step hasn't been checked against measurements on surfaces. With two or more ligands on the atom, one search alone can miss a far lower form. "], "members": [{"member": "1", "note": "[surface] + CO → [vacancy] + ZrF₄(CO). It starts from a rebuilt surface, 0.06 eV below the prepared one in r²SCAN+rVV10, in which the Zr atom has 6 F as neighbours. HSE06-D3(BJ), rev-vdW-DF2 and above all RPBE put the prepared surface below the rebuilt one, which shifts their values wherever only one side is rebuilt.", "r²SCAN+rVV10": 1.76, "HSE06-D3(BJ)": 1.24, "ωB97M-V": 1.82}, {"member": "2", "note": "[surface] + 2 CO → [vacancy] + ZrF₄(CO)₂. It starts from a rebuilt surface, 0.06 eV below the prepared one in r²SCAN+rVV10, in which the Zr atom has 6 F as neighbours. HSE06-D3(BJ), rev-vdW-DF2 and above all RPBE put the prepared surface below the rebuilt one, which shifts their values wherever only one side is rebuilt.", "r²SCAN+rVV10": 1.48, "ωB97M-V": 1.58}]}, {"quantity": "the energy of the whole removal from the bulk crystal, in eV", "methods_and_checks": ["A model of a step in thermal atomic layer etching. Materials and reagents are varied systematically, so this pair needn't be a known or workable etch. Each value is the energy of its equation's right side less the left, so a large positive one is a very unfavourable step. What isn't in square brackets is a gas. Each gas is the one written molecule, though some would condense or form dimers, as those of Al and Ga do strongly. Plane-wave PAW DFT, with no zero-point terms. Learned potentials proposed the structures, r²SCAN+rVV10 converged them, and any other method is a single point on those. RPBE has no dispersion term, so can put a state that dispersion binds, as it does a large adsorbed molecule, far too high. This sort of step hasn't been checked against measurements on surfaces. With two or more ligands on the atom, one search alone can miss a far lower form. "], "members": [{"member": "1", "note": "[Zr's share of the crystal] + CO → ZrF₄(CO).", "r²SCAN+rVV10": 2.25, "HSE06-D3(BJ)": 1.99, "rev-vdW-DF2": 1.62, "RPBE": 0.27, "ωB97M-V": 2.32}, {"member": "2", "note": "[Zr's share of the crystal] + 2 CO → ZrF₄(CO)₂.", "r²SCAN+rVV10": 1.97, "HSE06-D3(BJ)": 1.76, "rev-vdW-DF2": 1.41, "RPBE": 0.24, "ωB97M-V": 2.08}], "agreement": {"margin": 0.03, "all methods but RPBE": {"on_each_member's_sign": {"agree": 2, "disagree": 0}, "on_each_pair's_order": {"agree": 1, "disagree": 0}}, "all methods": {"on_each_member's_sign": {"agree": 2, "disagree": 0}, "on_each_pair's_order": {"agree": 0, "disagree": 0, "too_close_to_tell": 1}}, "HSE06-D3(BJ) against r²SCAN+rVV10": {"on_each_member's_sign": {"agree": 2, "disagree": 0}, "on_each_pair's_order": {"agree": 1, "disagree": 0}, "mean_difference": -0.235, "mean_absolute_difference_as_percent_of_the_mean_size": 11.1, "mean_absolute_difference_in_changes_between_members_as_percent_of_their_mean_size": 17.9}, "rev-vdW-DF2 against r²SCAN+rVV10": {"on_each_member's_sign": {"agree": 2, "disagree": 0}, "on_each_pair's_order": {"agree": 1, "disagree": 0}, "mean_difference": -0.595, "mean_absolute_difference_as_percent_of_the_mean_size": 28.2, "mean_absolute_difference_in_changes_between_members_as_percent_of_their_mean_size": 25.0}, "ωB97M-V against r²SCAN+rVV10": {"on_each_member's_sign": {"agree": 2, "disagree": 0}, "on_each_pair's_order": {"agree": 1, "disagree": 0}, "mean_difference": 0.09, "mean_absolute_difference_as_percent_of_the_mean_size": 4.3, "mean_absolute_difference_in_changes_between_members_as_percent_of_their_mean_size": 14.3}, "RPBE against r²SCAN+rVV10": {"on_each_member's_sign": {"agree": 2, "disagree": 0}, "on_each_pair's_order": {"agree": 0, "disagree": 0, "too_close_to_tell": 1}, "mean_difference": -1.85, "mean_absolute_difference_as_percent_of_the_mean_size": 87.9, "mean_absolute_difference_in_changes_between_members_as_percent_of_their_mean_size": 89.3}}}]}